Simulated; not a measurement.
{"material": "P2₁/m Ir₄Si₅(100) on Cmcm BaPdS₂(110)", "family": "metals on semiconductors and insulators", "design": {"substrate": "BaPdS2", "film": "Ir4Si5", "fit": 1}, "method": "One abrupt interface between two stoichiometric slabs in vacuum, at 0 K, with the film strained to the substrate. Indices are on the axes of each space group's standard setting. Each crystal was relaxed beforehand in r²SCAN+rVV10 in VASP. The learned potential PET-MAD ranked its faces and endings, and with D3 chose the arrangement, and but for magnetic metals and some other magnets set the film's thinning and inner displacements and each slab's far face, which DFT holds as they are. r²SCAN+rVV10 in our DFT code (PAW, 480 eV, dipole correction) relaxed up to 6 Å on each side of the interface, and the same atoms of each slab alone, for up to three pairs of endings. The values are those of the pair with the highest work of separation less the cost of its two cuts, which is the potential's less what the bare slabs gain in DFT. Band edges are those of the unstrained bulk crystals in HSE06, plus any spin–orbit shift from r²SCAN in VASP, lined up by the atoms' potentials in each slab's middle, and followed to the interface along any field there.", "check_against_measurements": {"summary": "The barriers were compared with published measurements on 249 pairs, whatever face was measured and with a pair's two barriers related by its measured gap, and were 0.45 eV off for electrons and 0.53 for holes (root mean square), with the largest misses on wide gaps. Their differences between two substrates under one metal beat predicting none, though for electrons only narrowly without the gaps of over 5 eV, but those between two metals on one substrate didn't: they were 0.44 eV off against 0.38, though 70% of those measured at 0.2 eV or more had the right sign. The works were compared with those of 62 pairs, mostly from liquid drops on ceramics or glass and then raised by 28% (the median by which the solid metals' calculated surface energies exceed their liquids' measured surface tensions), and were 0.76 J/m² too high on average, most of all on nitrides, SiC and diamond, and their differences were worse than predicting none (1.04 against 0.54 J/m²). The dipole is unchecked. Where two metals' barriers were calculated to differ by 0.65 eV or more, the measured difference was typically a third of that, so a ranking of metals is the calculation's, and may not hold in real contacts. The 25 electron barriers that were calculated at 0.6 eV or less, with 1.5 eV or more for holes, were 0.5 eV too low on average. About a fifth of the library was added after this comparison: most of its magnets, ordered alloys and semimetals, every crystal of over 24 atoms, and those with Pr, Nd or a noble gas. Eleven electron barriers with those metals, seven of them Cr's, were then 0.77 eV off, or 0.43 without Cr on BN, which was 2.2 eV too low. Three more were stopped unfinished.", "properties": {"electron barrier": {"bar": "missed, with an error in a change of substrate of 0.63 eV, against a bar of 0.40 and 1.31 for predicting no change", "least_change_taken_as_resolved": "0.65 eV"}, "hole barrier": {"bar": "missed, with an error in a change of substrate of 0.80 eV, against a bar of 0.40 and 1.71 for predicting no change", "least_change_taken_as_resolved": "0.8 eV"}}, "failed": {"a barrier's change between two metals on one substrate": "an error of 0.44 eV, against a bar of 0.40 and 0.38 for predicting no change", "work of separation": "an error in a change of 1.04 J/m², against a bar of 0.45 and 0.54 for predicting no change"}}, "known_limit": "Against measurements of liquid metals on crystals with a gap, this method's works of separation did worse than predicting no change. They are those of ideal, clean faces, and can be many times the measured ones, above all on diamond, SiC and nitrides.", "warnings": ["Nothing tests how far the two crystals would react in time, or whether this interface could be grown. Other faces, endings or oxygen contents can give very different values."], "caution": "Some of these results are doubtful; see the notes after them.", "substrate": {"formula": "BaPdS2", "space_group": "Cmcm", "lattice_lengths_A": [6.777, 10.667, 5.605], "face": "(110)", "cells_in_the_ending": 1, "outer_planes_before_relaxing": "BaS, S at 1.2 Å, Pd₂ at 2.0 Å, S at 2.8 Å", "on_the_relaxed_bare_face": "each element's outermost atom lies at a depth of 0.0 Å for S, 0.2 Å for Ba and 1.9 Å for Pd", "hse06_gap_eV": 1.2, "r2scan_rvv10_gap_without_spin_orbit_coupling_eV": 0.33, "spin_orbit_coupling_included": true, "bare_ionisation_energy_eV": 4.14, "bare_electron_affinity_eV": 2.94}, "film": {"formula": "Ir4Si5", "space_group": "P2_1/m", "lattice_lengths_A": [5.893, 3.611, 12.346], "face": "(100)", "cells_in_the_ending": 1, "outer_planes_before_relaxing": "Si, IrSi at 0.8 Å, Ir at 1.4 Å, Ir₂ at 1.9 Å", "on_the_relaxed_bare_face": "each element's outermost atom lies at a depth of 0.0 Å for Si and 0.3 Å for Ir", "note": "The lattice lengths are the unstrained crystal's, and the bare levels the strained film's.", "bare_work_function_eV": 4.64}, "fit": "3 cells of Ir₄Si₅(100) on 4 of BaPdS₂(110), with [010] along [001], in 141.7 Å² and 236 atoms; the film is strained by +3.5% and +2.4% in the plane and −2.9% along its normal", "values": {"electron_barrier_eV": 0.15, "hole_barrier_eV": 1.05, "work_of_separation_J_per_m2": 1.0, "shortest_distance_across_A": 2.16, "interface_dipole_eV": 1.55}, "standard_errors": {"electron_barrier_eV": 0.2, "hole_barrier_eV": 0.2, "interface_dipole_eV": 0.2}, "definitions": {"electron_barrier_eV": "The substrate's conduction edge less the Fermi level.", "hole_barrier_eV": "The Fermi level less the substrate's valence edge.", "work_of_separation_J_per_m2": "The energy to part the interface into two relaxed slabs, with the film still strained.", "shortest_distance_across_A": "The shortest distance between an atom of the substrate and one of the film.", "interface_dipole_eV": "How far joining raises the film's levels against the substrate's, from where a common vacuum level puts them.", "standard_errors": "Rough allowances for tied endings, a field in a slab, charge in r²SCAN's bands or a semimetal's gap on the k-mesh. They aren't statistical, and leave out the method's own error."}, "search": ["the learned potential PET-MAD, with D3's dispersion, relaxed 32 placings, and has a work of separation of 1.02 J/m² for this one", "BaPdS₂ ends, before relaxing and in one cell of its face, in BaS, S at 1.2 Å, Pd₂ at 2.0 Å, S at 2.8 Å", "Ir₄Si₅ ends, before relaxing and in one cell of its face, in Si, IrSi at 0.8 Å, Ir at 1.4 Å, Ir₂ at 1.9 Å"], "other_endings": [], "bonding": "shortest distance across 2.16 Å (Si–S, the film's atom first); contacts within 1.17 times their covalent radii and 0.7 Å of both atoms' shortest: Si–S 4.2 per nm² at 2.16–2.30 Å, Ir–Ba 4.2 per nm² at 3.46–3.52 Å, Si–Ba 1.4 per nm² at 3.79 Å", "structure": {"cell_A": [[11.21, 0.0, 0.0], [0.0, 12.637, 0.0], [0.0, 0.0, 48.0]], "symbols": "Ba S S Pd Pd S S Ba Ba S S Pd Pd S S Ba Ba S S Pd Pd S S Ba Ba S S Pd Pd S S Ba Ba S S Pd Pd S S Ba Ba S S Pd Pd S S Ba Ba S S Pd Pd S S Ba Ba S S Pd Pd S S Ba Ba S S Pd Pd S S Ba Ba S S Pd Pd S S Ba Ba S S Pd Pd S S Ba Ba S S Pd Pd S S Ba Ba S S Pd Pd S S Ba Ba S S Pd Pd S S Ba Ba S S Pd Pd S S Ba Ba S S Pd Pd S S Ba Si Ir Si Ir Ir Ir Si Si Si Si Si Si Ir Ir Ir Si Ir Si Si Ir Si Ir Ir Ir Si Si Si Si Si Si Ir Ir Ir Si Ir Si Si Ir Si Ir Ir Ir Si Si Si Si Si Si Ir Ir Ir Si Ir Si Si Ir Si Ir Ir Ir Si Si Si Si Si Si Ir Ir Ir Si Ir Si Si Ir Si Ir Ir Ir Si Si Si Si Si Si Ir Ir Ir Si Ir Si Si Ir Si Ir Ir Ir Si Si Si Si Si Si Ir Ir Ir Si Ir Si", "substrate_atoms": 128, "positions_from_the_learned_potential_A": [[4.21, 1.13, 7.52], [4.2, 4.35, 7.31], [1.4, 6.27, 8.35], [2.8, 4.51, 9.19], [0.01, 4.5, 9.19], [4.21, 2.8, 10.06], [1.4, 4.59, 11.14], [1.4, 1.38, 11.25], [4.2, 4.12, 12.95], [4.2, 0.94, 13.04], [1.4, 2.68, 14.14], [2.8, 0.95, 14.95], [0.0, 0.95, 14.95], [4.2, 5.54, 15.76], [1.4, 0.96, 16.86], [1.4, 4.1, 16.95], [4.2, 0.49, 18.67], [4.2, 3.63, 18.76], [1.4, 5.36, 19.86], [2.8, 3.63, 20.67], [0.0, 3.63, 20.67], [4.2, 1.9, 21.48], [1.4, 3.64, 22.58], [1.4, 0.46, 22.67], [4.2, 3.24, 24.33], [4.2, 6.35, 24.26], [1.34, 1.86, 25.72], [2.83, 0.13, 26.46], [0.05, 0.22, 26.92], [4.2, 4.74, 27.12], [1.77, 0.39, 28.62], [1.63, 3.46, 28.36], [4.21, 7.45, 7.52], [4.2, 10.67, 7.31], [1.4, 12.59, 8.35], [2.8, 10.83, 9.19], [0.01, 10.82, 9.19], [4.21, 9.11, 10.06], [1.4, 10.91, 11.14], [1.4, 7.7, 11.25], [4.2, 10.44, 12.95], [4.2, 7.26, 13.04], [1.4, 9.0, 14.14], [2.8, 7.27, 14.95], [0.0, 7.27, 14.95], [4.2, 11.86, 15.76], [1.4, 7.27, 16.86], [1.4, 10.42, 16.95], [4.2, 6.81, 18.67], [4.2, 9.95, 18.76], [1.4, 11.68, 19.86], [2.8, 9.95, 20.67], [0.0, 9.95, 20.67], [4.2, 8.22, 21.48], [1.4, 9.96, 22.58], [1.4, 6.78, 22.67], [4.2, 9.56, 24.28], [4.2, 0.08, 24.48], [1.33, 8.18, 25.42], [2.83, 6.49, 26.21], [0.01, 6.44, 26.48], [4.2, 10.97, 27.14], [1.6, 6.81, 28.14], [1.51, 9.87, 28.02], [9.81, 1.13, 7.52], [9.81, 4.35, 7.31], [7.01, 6.27, 8.35], [8.4, 4.51, 9.19], [5.62, 4.5, 9.19], [9.81, 2.8, 10.06], [7.01, 4.59, 11.14], [7.01, 1.38, 11.25], [9.81, 4.12, 12.95], [9.81, 0.94, 13.04], [7.01, 2.68, 14.14], [8.41, 0.95, 14.95], [5.6, 0.95, 14.95], [9.81, 5.54, 15.76], [7.01, 0.96, 16.86], [7.01, 4.1, 16.95], [9.81, 0.49, 18.67], [9.81, 3.63, 18.76], [7.01, 5.36, 19.86], [8.41, 3.63, 20.67], [5.6, 3.63, 20.67], [9.81, 1.9, 21.48], [7.01, 3.64, 22.58], [7.01, 0.46, 22.67], [9.8, 3.09, 24.41], [9.8, 6.19, 24.55], [7.06, 1.86, 25.72], [8.35, 0.23, 26.93], [5.58, 0.13, 26.46], [9.8, 4.99, 27.76], [6.62, 0.39, 28.64], [6.76, 3.45, 28.37], [9.81, 7.45, 7.52], [9.81, 10.67, 7.31], [7.01, 12.59, 8.35], [8.4, 10.83, 9.19], [5.62, 10.82, 9.19], [9.81, 9.11, 10.06], [7.01, 10.91, 11.14], [7.01, 7.7, 11.25], [9.81, 10.44, 12.95], [9.81, 7.26, 13.04], [7.01, 9.0, 14.14], [8.41, 7.27, 14.95], [5.6, 7.27, 14.95], [9.81, 11.86, 15.76], [7.01, 7.27, 16.86], [7.01, 10.42, 16.95], [9.81, 6.81, 18.67], [9.81, 9.95, 18.76], [7.01, 11.68, 19.86], [8.41, 9.95, 20.67], [5.6, 9.95, 20.67], [9.81, 8.22, 21.48], [7.01, 9.96, 22.58], [7.01, 6.78, 22.67], [9.8, 9.44, 24.3], [9.8, 12.54, 25.01], [7.07, 8.18, 25.41], [8.39, 6.44, 26.48], [5.58, 6.48, 26.21], [9.8, 11.4, 28.08], [6.8, 6.82, 28.14], [6.9, 9.88, 28.01], [7.93, 0.62, 40.69], [9.79, 11.74, 40.3], [7.93, 7.86, 40.04], [9.8, 1.96, 39.49], [9.79, 6.21, 39.27], [9.8, 9.06, 39.37], [7.93, 10.77, 39.08], [9.8, 0.02, 38.21], [9.79, 3.96, 38.19], [7.93, 1.97, 38.0], [7.93, 5.74, 37.99], [9.8, 7.68, 37.32], [7.93, 9.44, 37.08], [7.93, 12.31, 36.93], [7.92, 3.88, 36.47], [9.8, 10.56, 36.0], [7.93, 6.81, 35.92], [7.92, 1.63, 35.48], [9.8, 5.24, 35.26], [9.79, 0.07, 34.75], [7.92, 8.97, 34.69], [9.79, 3.0, 34.23], [9.8, 7.22, 33.81], [9.8, 10.1, 33.63], [7.94, 11.86, 33.31], [9.79, 1.16, 32.7], [9.8, 4.93, 32.74], [7.94, 2.93, 32.47], [7.96, 6.91, 32.5], [9.8, 8.8, 31.66], [7.9, 10.5, 31.31], [8.0, 0.7, 31.34], [7.92, 4.96, 31.24], [9.81, 11.57, 30.34], [8.15, 7.71, 30.35], [9.8, 5.93, 29.83], [0.45, 0.62, 40.69], [2.32, 11.74, 40.3], [0.45, 7.86, 40.04], [2.32, 1.96, 39.49], [2.32, 6.21, 39.27], [2.32, 9.06, 39.37], [0.45, 10.77, 39.08], [2.32, 0.02, 38.21], [2.32, 3.96, 38.19], [0.46, 1.97, 38.0], [0.45, 5.74, 37.99], [2.33, 7.68, 37.32], [0.46, 9.44, 37.08], [0.45, 12.31, 36.93], [0.45, 3.88, 36.47], [2.33, 10.56, 36.0], [0.46, 6.81, 35.92], [0.45, 1.63, 35.48], [2.33, 5.24, 35.25], [2.32, 0.05, 34.68], [0.47, 8.97, 34.69], [2.32, 2.98, 34.21], [2.31, 7.21, 33.77], [2.35, 10.06, 33.6], [0.45, 11.86, 33.31], [2.28, 1.16, 32.62], [2.33, 4.91, 32.74], [0.44, 2.93, 32.48], [0.42, 6.91, 32.51], [2.24, 8.76, 31.55], [0.49, 10.5, 31.3], [0.37, 0.7, 31.35], [0.46, 4.95, 31.24], [2.3, 11.85, 30.52], [0.25, 7.71, 30.36], [2.3, 6.3, 30.14], [4.19, 0.62, 40.69], [6.06, 11.74, 40.3], [4.19, 7.86, 40.04], [6.06, 1.96, 39.49], [6.06, 6.21, 39.27], [6.06, 9.06, 39.37], [4.19, 10.77, 39.08], [6.06, 0.02, 38.21], [6.06, 3.96, 38.19], [4.19, 1.97, 38.0], [4.19, 5.74, 37.99], [6.06, 7.68, 37.32], [4.19, 9.44, 37.08], [4.19, 12.31, 36.93], [4.19, 3.88, 36.47], [6.06, 10.56, 36.0], [4.19, 6.81, 35.92], [4.19, 1.63, 35.48], [6.06, 5.24, 35.25], [6.05, 0.05, 34.69], [4.19, 8.95, 34.7], [6.05, 2.98, 34.21], [6.07, 7.21, 33.77], [6.04, 10.06, 33.6], [4.19, 11.81, 33.27], [6.1, 1.16, 32.61], [6.05, 4.92, 32.74], [4.19, 2.92, 32.47], [4.19, 6.89, 32.53], [6.15, 8.77, 31.54], [4.18, 10.53, 31.16], [4.19, 0.71, 31.37], [4.19, 4.96, 31.22], [6.08, 11.83, 30.52], [4.2, 7.81, 30.46], [6.09, 6.3, 30.14]], "relaxed_positions_A": [[4.21, 1.13, 7.52], [4.2, 4.35, 7.31], [1.4, 6.27, 8.35], [2.8, 4.51, 9.19], [0.01, 4.5, 9.19], [4.21, 2.8, 10.06], [1.4, 4.59, 11.14], [1.4, 1.38, 11.25], [4.2, 4.12, 12.95], [4.2, 0.94, 13.04], [1.4, 2.68, 14.14], [2.8, 0.95, 14.95], [0.0, 0.95, 14.95], [4.2, 5.54, 15.76], [1.4, 0.96, 16.86], [1.4, 4.1, 16.95], [4.2, 0.49, 18.67], [4.2, 3.63, 18.76], [1.4, 5.36, 19.86], [2.8, 3.63, 20.67], [0.0, 3.63, 20.67], [4.2, 1.9, 21.48], [1.4, 3.64, 22.58], [1.4, 0.46, 22.67], [4.2, 3.2, 24.36], [4.2, 6.29, 24.2], [1.31, 1.83, 25.68], [2.83, 0.12, 26.4], [0.05, 0.23, 26.93], [4.2, 4.69, 27.1], [1.85, 0.4, 28.63], [1.54, 3.5, 28.27], [4.21, 7.45, 7.52], [4.2, 10.67, 7.31], [1.4, 12.59, 8.35], [2.8, 10.83, 9.19], [0.01, 10.82, 9.19], [4.21, 9.11, 10.06], [1.4, 10.91, 11.14], [1.4, 7.7, 11.25], [4.2, 10.44, 12.95], [4.2, 7.26, 13.04], [1.4, 9.0, 14.14], [2.8, 7.27, 14.95], [0.0, 7.27, 14.95], [4.2, 11.86, 15.76], [1.4, 7.27, 16.86], [1.4, 10.42, 16.95], [4.2, 6.81, 18.67], [4.2, 9.95, 18.76], [1.4, 11.68, 19.86], [2.8, 9.95, 20.67], [0.0, 9.95, 20.67], [4.2, 8.22, 21.48], [1.4, 9.96, 22.58], [1.4, 6.78, 22.67], [4.2, 9.52, 24.3], [4.2, 0.04, 24.43], [1.33, 8.18, 25.42], [2.83, 6.44, 26.16], [0.01, 6.46, 26.48], [4.2, 10.96, 27.07], [1.68, 6.83, 28.12], [1.53, 9.87, 28.03], [9.81, 1.13, 7.52], [9.81, 4.35, 7.31], [7.01, 6.27, 8.35], [8.4, 4.51, 9.19], [5.62, 4.5, 9.19], [9.81, 2.8, 10.06], [7.01, 4.59, 11.14], [7.01, 1.38, 11.25], [9.81, 4.12, 12.95], [9.81, 0.94, 13.04], [7.01, 2.68, 14.14], [8.41, 0.95, 14.95], [5.6, 0.95, 14.95], [9.81, 5.54, 15.76], [7.01, 0.96, 16.86], [7.01, 4.1, 16.95], [9.81, 0.49, 18.67], [9.81, 3.63, 18.76], [7.01, 5.36, 19.86], [8.41, 3.63, 20.67], [5.6, 3.63, 20.67], [9.81, 1.9, 21.48], [7.01, 3.64, 22.58], [7.01, 0.46, 22.67], [9.81, 3.11, 24.44], [9.8, 6.2, 24.57], [7.09, 1.83, 25.68], [8.35, 0.23, 26.94], [5.57, 0.12, 26.4], [9.8, 5.02, 27.77], [6.54, 0.4, 28.63], [6.85, 3.5, 28.28], [9.81, 7.45, 7.52], [9.81, 10.67, 7.31], [7.01, 12.59, 8.35], [8.4, 10.83, 9.19], [5.62, 10.82, 9.19], [9.81, 9.11, 10.06], [7.01, 10.91, 11.14], [7.01, 7.7, 11.25], [9.81, 10.44, 12.95], [9.81, 7.26, 13.04], [7.01, 9.0, 14.14], [8.41, 7.27, 14.95], [5.6, 7.27, 14.95], [9.81, 11.86, 15.76], [7.01, 7.27, 16.86], [7.01, 10.42, 16.95], [9.81, 6.81, 18.67], [9.81, 9.95, 18.76], [7.01, 11.68, 19.86], [8.41, 9.95, 20.67], [5.6, 9.95, 20.67], [9.81, 8.22, 21.48], [7.01, 9.96, 22.58], [7.01, 6.78, 22.67], [9.81, 9.43, 24.34], [9.8, 12.54, 25.06], [7.08, 8.18, 25.42], [8.39, 6.46, 26.48], [5.57, 6.44, 26.16], [9.8, 11.38, 28.07], [6.72, 6.83, 28.12], [6.87, 9.88, 28.03], [7.93, 0.65, 40.75], [9.8, 11.77, 40.37], [7.93, 7.88, 40.11], [9.8, 1.98, 39.56], [9.8, 6.24, 39.34], [9.8, 9.08, 39.44], [7.93, 10.8, 39.15], [9.8, 0.04, 38.28], [9.8, 3.99, 38.26], [7.93, 1.99, 38.07], [7.93, 5.76, 38.06], [9.8, 7.71, 37.39], [7.93, 9.46, 37.15], [7.93, 12.34, 37.0], [7.93, 3.91, 36.54], [9.8, 10.59, 36.07], [7.93, 6.84, 35.99], [7.93, 1.66, 35.54], [9.8, 5.28, 35.3], [9.8, 0.08, 34.78], [7.92, 8.98, 34.76], [9.8, 3.02, 34.29], [9.8, 7.22, 33.81], [9.8, 10.11, 33.7], [7.93, 11.87, 33.36], [9.8, 1.18, 32.74], [9.8, 4.93, 32.76], [7.94, 2.97, 32.58], [7.96, 6.89, 32.52], [9.8, 8.84, 31.72], [7.92, 10.55, 31.32], [7.98, 0.75, 31.43], [7.91, 4.94, 31.28], [9.8, 11.51, 30.3], [8.18, 7.74, 30.41], [9.8, 5.9, 29.85], [0.46, 0.65, 40.75], [2.32, 11.77, 40.37], [0.46, 7.88, 40.11], [2.33, 1.98, 39.56], [2.32, 6.24, 39.34], [2.33, 9.08, 39.44], [0.46, 10.8, 39.15], [2.33, 0.04, 38.28], [2.32, 3.99, 38.26], [0.46, 1.99, 38.07], [0.46, 5.76, 38.06], [2.33, 7.71, 37.39], [0.46, 9.46, 37.15], [0.46, 12.34, 37.0], [0.46, 3.91, 36.54], [2.33, 10.59, 36.07], [0.46, 6.84, 35.99], [0.46, 1.66, 35.54], [2.33, 5.28, 35.29], [2.33, 0.07, 34.74], [0.47, 8.98, 34.76], [2.33, 3.01, 34.28], [2.3, 7.22, 33.78], [2.33, 10.08, 33.66], [0.46, 11.87, 33.36], [2.29, 1.19, 32.68], [2.33, 4.94, 32.78], [0.45, 2.97, 32.58], [0.43, 6.88, 32.52], [2.22, 8.77, 31.59], [0.48, 10.55, 31.32], [0.4, 0.74, 31.43], [0.48, 4.94, 31.28], [2.31, 11.82, 30.52], [0.21, 7.74, 30.41], [2.31, 6.29, 30.12], [4.2, 0.65, 40.75], [6.06, 11.77, 40.37], [4.19, 7.88, 40.11], [6.06, 1.98, 39.56], [6.06, 6.24, 39.34], [6.06, 9.08, 39.44], [4.19, 10.8, 39.15], [6.06, 0.04, 38.28], [6.06, 3.99, 38.26], [4.2, 1.99, 38.07], [4.19, 5.76, 38.06], [6.07, 7.71, 37.39], [4.2, 9.46, 37.15], [4.19, 12.34, 37.0], [4.19, 3.91, 36.54], [6.07, 10.59, 36.07], [4.2, 6.84, 35.99], [4.19, 1.66, 35.54], [6.06, 5.28, 35.29], [6.06, 0.07, 34.74], [4.2, 8.98, 34.74], [6.06, 3.01, 34.28], [6.09, 7.22, 33.78], [6.06, 10.08, 33.66], [4.2, 11.82, 33.33], [6.09, 1.19, 32.69], [6.06, 4.94, 32.78], [4.19, 2.95, 32.57], [4.2, 6.9, 32.56], [6.17, 8.77, 31.59], [4.19, 10.56, 31.2], [4.2, 0.73, 31.45], [4.2, 4.95, 31.28], [6.08, 11.81, 30.53], [4.2, 7.85, 30.51], [6.08, 6.29, 30.12]], "largest_force_eV_per_A": 0.038}, "notes_on_the_results": {"warnings": ["The Fermi level has reached r²SCAN's own conduction band, whose carriers hold it back, so the barriers are less sure. The edges are read just behind the relaxed atoms."]}, "run_times": ["structure search with the learned potential PET-MAD and D3 (236 atoms): 343 s on 16 vCPUs (AMD EPYC).", "r²SCAN+rVV10 potentials and edges of a bulk crystal in our DFT code (8 atoms): 9 s on 16 vCPUs (Intel Xeon).", "HSE06 band edges of a bulk crystal in our DFT code (8 atoms): 12 s on 16 vCPUs (AMD EPYC).", "r²SCAN+rVV10 relaxation of a slab in our DFT code, 3 runs (108 to 236 atoms): 230 to 2,795 s each on 16 vCPUs (Intel Xeon).", "r²SCAN+rVV10 single point of a slab in our DFT code (236 atoms): 419 s on 60 vCPUs (Intel Xeon).", "r²SCAN+rVV10 single point of a slab in our DFT code, 2 runs (108 to 128 atoms): 195 to 227 s each on 16 vCPUs (Intel Xeon)."]}